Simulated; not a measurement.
{"formula": "Ba3GdLuS6", "space_group": "R-3c", "property": "magnetic ground state among collinear orders", "method": {"name": "r²SCAN+rVV10", "program": "dft", "known_error": "On compounds whose moments are Gd's in our tests, it told rightly whether a magnet has a net moment or is an antiferromagnet in 74 of 88, and gave a net moment to 14 of the 68 antiferromagnets. Its competing phases and elements may have used any of our builds. Put on one zero, their energies agreed within 0.13 meV per atom in nine of ten, but about one magnetic run in fifty ended in another state."}, "notes": ["The moments are spins alone, and a site's is that within a sphere whose radius is about 0.4 of its atom's shortest bond.", "The gap in r²SCAN+rVV10 is typically 20 to 30% too narrow, by our tests."], "caution": "Some of these results are doubtful; see the notes after them.", "values": {"magnetic_order": "ferromagnetic", "kind_of_order_is_decided_in_this_method": false, "net_moment_μB_per_formula_unit": 7.0, "magnetisation_T": 0.27, "site_moments_μB": {"Gd": 6.98}}, "structure": {"cell": {"a": 12.154, "c": 14.005}, "sites": [["Ba", "18e", 0.3768, 0, 0.25], ["Gd", "6a", 0, 0, 0.25], ["Lu", "6b", 0, 0, 0], ["S", "36f", 0.0242, 0.1824, 0.3832]], "relaxed_in": "r²SCAN+rVV10", "starting_structure": "a guess, made by putting other elements into another crystal's structure, and relaxing or resizing it with learned potentials"}, "ground_state": {"method": "r²SCAN+rVV10", "program": "dft", "energy_above_hull_meV_per_atom": 0}, "notes_on_the_results": {"notes": ["The magnetic order is undecided, since the lowest states are too close to rank with confidence. One of them has opposed spins and no net moment, and the values are for another. The spins lie 7.0 Å or more apart and hardly couple, so they would be paramagnetic at all but the lowest temperatures.", "This is the lowest state found from five collinear starts. With the full k-points, and relaxed only where that promised a gain, the best other state, in which the share of Gd–Gd pairs that are opposed is all at 7.00 Å and all at 7.40 Å, lies within 0.1 meV per Gd of it. The gap depends on the order: in r²SCAN+rVV10 and on the same k-points, another state, with opposed spins and no net moment, has a gap that is 0.15 eV wider."]}}